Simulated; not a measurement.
{"reaction": "SiH2(CH3)(N(CH3)2) + BH3 → SiH3N(CH3)2 + BH2CH3", "what": "Exchange of ligands in the gas: CH3 on Si changes places with H on the B of BH3.", "about": "One reaction of two uncharged molecules in the gas. The first is a precursor for atomic layer or chemical vapour deposition, a fragment of one or the product of its earlier exchanges, and the other a co-reactant, etchant, by-product or radical that it may meet. Such reactions run where doses overlap, and are only analogues of those on a surface. The reaction was listed by rule, so the same pair may react faster in another way, and its molecules may never have been made. Each is taken as a monomer, though some, such as BH3 and many of Al's, dimerise. Formulas show which atoms are joined, and no multiple bonds.", "method": {"program": "PySCF 2.15.1, in Gaussian basis sets with density fitting. Elements beyond Kr have scalar-relativistic core potentials, and lighter ones no relativity.", "search": "The learned potential OrbMol-v2 searched each molecule's shapes, conformers and spins. It sought the path from random guesses with the bonds half made, and by drawing the free molecules together, and followed each saddle down on both sides. Isomers of one complex are taken to interconvert freely.", "structures": "The lowest few forms of each molecule and the lowest path's saddles were relaxed in ωB97X-D3(BJ), in def2-TZVP with def2-SVP on C and H. So were that path's intermediates, and the reactants' complex and the deepest one where the potential binds them by over 34 kJ/mol, in one whole spin. That functional also gave the harmonic vibrations (by finite differences), the dipoles, the Mayer bond orders and the Hirshfeld charges, whose free atoms are spherical, spin-restricted Hartree–Fock ones.", "energies": "Single points on those structures in def2-TZVPD, with no counterpoise correction. ωB97M-V is the main method, and each molecule has the spin that is lowest in it. Open shells are unrestricted, and so is a singlet saddle, pair's complex or molecule with a partly filled d shell, where ωB97X-D3(BJ) finds that lower. Those states were tested for stability only in that functional, from which the others start. The d⁰ molecules of Cr, Ru and Os were tested too, unless a doubt says otherwise, but are taken as open shells only where all four functionals prefer that by 8 kJ/mol or more, since exact exchange favours it. Other singlet molecules are restricted and untested. r²SCAN has no exact exchange, and usually puts barriers too low. Spin–orbit coupling is left out, but for the levels of free O, OH and halogen atoms, which are from separate first-order PBE0 runs in our DFT code.", "CCSD(T)": "On restricted Hartree–Fock orbitals with a frozen core, in def2-TZVPP, plus MP2's change on going to def2-QZVPP. It isn't extrapolated to a complete basis. Transition metals' outer s and p shells, and the d shells of Ga to Br and In to I, are correlated in these valence bases with no counterpoise correction, which overbinds their saddles and complexes (by up to 26 kJ/mol, or 39%, in a few tests in MP2).", "thermal_terms": "Ideal gases at 1 bar, of rigid rotors with unscaled harmonic vibrations, each in one conformer. The entropy of modes under about 100 cm⁻¹ is damped by Grimme's formula. All the methods share these terms.", "rates": "Transition-state theory from the free reactants over each saddle, with Eckart's tunnelling. That is in series with their meeting, as hard spheres 5 Å across, and with the products' parting, by detailed balance with such a meeting (or for a single product, with its falling apart at kT/h). They're forward rates, in the limit of high pressure, with any complex in a steady state. An error of 10 kJ/mol changes one eightfold at 300 °C. The shared entropies' error can be tenfold too, and isn't in the spread."}, "known_errors": ["Against measurements on small molecules, ωB97M-V missed three of our five marks. Its reaction enthalpies are off by 7 kJ/mol on average (8%) in 27 cases with no transition metal, which passed, and by 20 (24%) in 14 with one, which missed. Its 16 rates of abstraction are off threefold on average, which passed. Its 12 other rates are off twentyfold, and their changes between like cases by 106%, which missed. The worst are its only two of transition metals: Ti(NMe2)4 with NH3 is ten million times too slow, for no known reason, and Fe(CO)4 with H2, which changes spin, 20,000 times too fast. Its 20 activation energies are off by 7 kJ/mol (42%), which missed. In that order CCSD(T), which lacks that Ti case, is off by 6%, 16%, elevenfold, eightfold and 21%. Four more cases have no calculated rate. Nearly all the rates are of silanes and germanes, and none is of Mo, W, Ru, Rh or Ir, nor of an exchange between centres, a silylation, an addition to an oxo or a transfer of O.", "In 47 random cases with a rate, most of them small, a separate search from other random starts gave one over ten times higher in 1 (2%), by 300,000 times, and over ten times lower in 2.", "DFT refines only the potential's lowest saddle for a stage, unless that fails. "], "molecules": {"SiH2(CH3)(N(CH3)2)": {"spin": "singlet", "reacting_bonds": ["Si–C 1.87 Å, order 1.10"], "charges_e": ["Si +0.36"], "dipole_D": 1.14, "symmetry_number": 1}, "BH3": {"spin": "singlet", "reacting_bonds": ["B–H 1.20 Å, order 0.98"], "charges_e": ["B +0.18"], "dipole_D": 0.0, "symmetry_number": 6}, "SiH3N(CH3)2": {"spin": "singlet", "reacting_bonds": ["Si–H 1.49 Å, order 0.95"], "charges_e": ["Si +0.34"], "dipole_D": 1.06, "symmetry_number": 1}, "BH2CH3": {"spin": "singlet", "reacting_bonds": ["B–C 1.56 Å, order 1.16"], "charges_e": ["B +0.18"], "dipole_D": 0.71, "symmetry_number": 1}}, "reaction_enthalpy_at_298_K_kJ_mol": {"ωB97M-V": -8.9, "PW6B95-D3(BJ)": -11.6, "PBE0-D3(BJ)": -11.6, "r²SCAN-D4": -11.8, "CCSD(T)": -6.5, "range": "5.3 kJ/mol, 53% of their mean size", "signs": "agree"}, "of_which_zero_point_kJ_mol": 1.8, "reaction_entropy_at_298_K_J_mol_K": 25.9, "ωB97M-V_reaction_free_energy_at_1_bar_kJ_mol": {"100 °C": -18.8, "200 °C": -21.8, "300 °C": -24.8, "400 °C": -27.8}, "paths": [{"whole_spin": "singlet", "tries": 176, "path": "The lowest found. A lower one may exist.", "stages": [{"saddle_between": "the reactants' complex and the products' complex, by descents in DFT", "imaginary_mode_cm-1": "184i", "enthalpy_over_the_free_reactants_at_298_K_kJ_mol": {"ωB97M-V": 24.6, "PW6B95-D3(BJ)": 15.1, "PBE0-D3(BJ)": 7.9, "r²SCAN-D4": 12.2, "CCSD(T)": 33.7, "range": "25.8 kJ/mol, 138% of their mean size", "signs": "agree"}, "of_which_zero_point_kJ_mol": 16.6, "entropy_at_298_K_J_mol_K": -166.5, "parting": ["Si–C 1.98 Å, order 0.74", "B–H 1.22 Å, order 0.73"], "forming": ["Si–H 1.98 Å, order 0.22", "B–C 1.91 Å, order 0.48"], "other_bonds_between_the_two": ["Si–B 2.39 Å, order 0.25"], "charge_on_the_first_reactants_atoms_e": 0.21, "structure_Å": "C 0.00 0.00 0.00; H -0.91 -0.60 -0.14; H 0.00 0.23 1.08; H -0.19 0.91 -0.59; Si 1.97 0.01 -0.22; H 2.64 -0.87 0.74; H 2.38 0.10 -1.63; N 2.33 1.59 0.39; C 2.07 2.77 -0.42; H 1.08 3.22 -0.22; H 2.12 2.52 -1.49; H 2.83 3.55 -0.22; C 2.32 1.86 1.81; H 2.55 0.93 2.37; H 1.34 2.24 2.17; H 3.08 2.61 2.08; B 0.40 -1.71 -0.75; H -0.19 -1.68 -1.80; H 0.01 -2.47 0.09; H 1.60 -1.80 -0.92"}], "lowest_complexes_found": [{"what": "the reactants' complex", "enthalpy_over_the_free_reactants_at_298_K_kJ_mol": {"ωB97M-V": -138.4, "PW6B95-D3(BJ)": -136.8, "PBE0-D3(BJ)": -144.2, "r²SCAN-D4": -142.5, "range": "7.4 kJ/mol, 5% of their mean size", "signs": "agree"}, "entropy_at_298_K_J_mol_K": -166.1, "parting": ["Si–C 1.85 Å, order 1.15", "B–H 1.22 Å, order 0.94"], "forming": ["Si–H 2.75 Å, order 0.00", "B–C 3.30 Å, order 0.00"], "other_bonds_between_the_two": ["N–B 1.64 Å, order 0.69"], "charge_on_the_first_reactants_atoms_e": 0.38}]}], "rates": {"°C": [100, 200, 300, 400], "log10_rate_constant_cm3_per_molecule_and_s": {"ωB97M-V": [-18.5, -17.6, -17.0, -16.6], "PW6B95-D3(BJ)": [-17.2, -16.6, -16.2, -15.8], "PBE0-D3(BJ)": [-16.2, -15.8, -15.5, -15.3], "r²SCAN-D4": [-16.8, -16.3, -15.9, -15.6], "CCSD(T)": [-19.8, -18.6, -17.8, -17.3], "range": [3.6, 2.8, 2.3, 2.0]}, "ωB97M-V_log10_chance_per_collision": [-9.3, -8.5, -7.9, -7.5], "ωB97M-V_limited_at_300_°C_by": "a saddle", "ωB97M-V_tunnelling_factor_at_the_highest_saddle": [1.0, 1.0, 1.0, 1.0]}, "run_times": ["search over shapes, conformers and spins, with the learned potential OrbMol-v2, 4 runs (4 to 16 atoms): 12 to 32 s each on 4 vCPUs (AMD EPYC, Intel Xeon).", "ωB97X-D3(BJ) relaxations and vibrations, and single points in four functionals, in PySCF (16 atoms): 295 s on 8 vCPUs (AMD EPYC).", "ωB97X-D3(BJ) relaxations and vibrations, and single points in four functionals, in PySCF, 3 runs (4 to 13 atoms): 14 to 245 s each on 4 vCPUs (AMD EPYC, Intel Xeon).", "search for a reaction's path, with the learned potential OrbMol-v2, 2 runs (20 atoms): 627 to 681 s each on 16 vCPUs (AMD EPYC).", "ωB97X-D3(BJ) saddle search and vibrations, and single points in four functionals, in PySCF (20 atoms): 4,812 s on 8 vCPUs (AMD EPYC).", "ωB97X-D3(BJ) relaxation of a complex, its vibrations, and single points in four functionals, in PySCF (20 atoms): 1,061 s on 8 vCPUs (AMD EPYC).", "CCSD(T) in a triple-zeta basis, and MP2 in that and a quadruple-zeta one, in PySCF, 2 runs (16 to 20 atoms): 469 to 2,723 s each on 16 vCPUs (AMD EPYC).", "CCSD(T) in a triple-zeta basis, and MP2 in that and a quadruple-zeta one, in PySCF, 2 runs (4 to 7 atoms): 5 to 24 s each on 4 vCPUs (AMD EPYC).", "CCSD(T) in a triple-zeta basis, and MP2 in that and a quadruple-zeta one, in PySCF (13 atoms): 349 s on 8 vCPUs (AMD EPYC)."]}